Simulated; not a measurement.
{"series": "Adsorption of compounds of Mo on hydroxylated monoclinic HfO₂(-111), with 2.3 terminal OH, 2.3 bridging OH and 2.3 H₂O per nm²", "what_changes": "the ligands", "about": "These values are gathered from the members' own records, and the series may have further members that aren't given here. A pair of members is compared in the methods that have both. The methods disagree on it if two put it in opposite orders, each by more than any stated margin, and it's otherwise too close to tell if one is within that margin. Signs are counted likewise. A percentage is null where the mean size is within the margin. Agreement between methods doesn't show that they're right.", "quantities": [{"quantity": "adsorption energy, in eV", "methods_and_checks": ["Plane-wave PAW DFT, with one adsorbate in a periodic slab's cell. A learned potential proposed the poses, r²SCAN+rVV10 relaxed the best, and the other functionals took its lowest structure, which they relaxed again on metals and left as it was elsewhere, so another form may be lower in them. Each value is for the lowest structure found in which the adsorbate stays whole, counted from the clean slab and the free adsorbate, and is negative for binding. A member that reacted in every start, or in effect in its lowest structure, is missing. Reactions weren't searched for and no barrier was calculated, so a member with no remark on a lower product may be only metastable too. Members can also differ in their cell, as each one's coverage shows, and unlike surfaces in their slab's thickness and in how fully they're ended."], "members": [{"member": "MoO2Cl2", "note": "0.8 per nm²; O bonded to the surface's Hf at 2.19 Å, hydrogen-bonded, with 1 O–H bond of the slab opened; its class is unchecked against measurements", "r²SCAN+rVV10": -2.31, "rev-vdW-DF2": -1.79, "RPBE-D3": -1.43, "HSE06-D3": -2.26, "ωB97M-V": -2.26}, {"member": "MoCl5", "note": "0.8 per nm²; Mo bonded to the surface's O at 1.74 Å, hydrogen-bonded, with 1 Mo–Cl bond much stretched, with 1 O–H bond of the slab opened; its class is unchecked against measurements; its own record has a doubt", "r²SCAN+rVV10": -3.18, "rev-vdW-DF2": -2.64, "RPBE-D3": -2.66, "HSE06-D3": -3.55, "ωB97M-V": -3.37}, {"member": "MoF6", "note": "0.8 per nm²; Mo bonded to the surface's O at 1.92 Å, hydrogen-bonded, with 1 Hf–O bond of the slab opened; its class is unchecked against measurements", "r²SCAN+rVV10": -2.67, "rev-vdW-DF2": -1.86, "RPBE-D3": -1.22, "HSE06-D3": -2.37, "ωB97M-V": -2.56}, {"member": "Mo(CO)6", "note": "0.8 per nm²; O bonded to the surface's Hf at 2.58 Å, hydrogen-bonded; its class is unchecked against measurements", "r²SCAN+rVV10": -0.67, "rev-vdW-DF2": -0.48, "RPBE-D3": -0.48, "HSE06-D3": -0.76, "ωB97M-V": -0.68}], "agreement": {"margin": 0.05, "all methods": {"on_each_member's_sign": {"agree": 4, "disagree": 0}, "on_each_pair's_order": {"agree": 5, "disagree": 1}}, "rev-vdW-DF2 against r²SCAN+rVV10": {"on_each_member's_sign": {"agree": 4, "disagree": 0}, "on_each_pair's_order": {"agree": 6, "disagree": 0}, "mean_difference": 0.515, "mean_absolute_difference_as_percent_of_the_mean_size": 23.3, "mean_absolute_difference_in_changes_between_members_as_percent_of_their_mean_size": 23.8}, "RPBE-D3 against r²SCAN+rVV10": {"on_each_member's_sign": {"agree": 4, "disagree": 0}, "on_each_pair's_order": {"agree": 5, "disagree": 1}, "mean_difference": 0.76, "mean_absolute_difference_as_percent_of_the_mean_size": 34.4, "mean_absolute_difference_in_changes_between_members_as_percent_of_their_mean_size": 52.5}, "HSE06-D3 against r²SCAN+rVV10": {"on_each_member's_sign": {"agree": 4, "disagree": 0}, "on_each_pair's_order": {"agree": 6, "disagree": 0}, "mean_difference": -0.0275, "mean_absolute_difference_as_percent_of_the_mean_size": 9.2, "mean_absolute_difference_in_changes_between_members_as_percent_of_their_mean_size": 27.2}, "ωB97M-V against r²SCAN+rVV10": {"on_each_member's_sign": {"agree": 4, "disagree": 0}, "on_each_pair's_order": {"agree": 6, "disagree": 0}, "mean_difference": -0.01, "mean_absolute_difference_as_percent_of_the_mean_size": 4.1, "mean_absolute_difference_in_changes_between_members_as_percent_of_their_mean_size": 12.2}}}]}